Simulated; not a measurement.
{"property": "local vibrational modes of a defect", "host": "diamond", "formula": "C", "defect": "As on a site of C paired with an interstitial H", "symbol": "As_C–H_i", "charge": "0", "space_group_of_the_host": "Fd-3m", "series": ["Local modes of an interstitial H paired with another defect, in diamond", "Local modes of As_C–H_i in diamond, by charge", "Local modes of As_C–H_i(0) across hosts"], "method": "Every value is calculated by DFT, and not measured, in the plane-wave PAW program VASP 6.6.1, and is in the meta-GGA r²SCAN unless it's under another method's name. The cell has 96 sites, on the lattice of r²SCAN in our DFT code, with one mean-value k-point, a cutoff of 500 eV and the PAW files As_GW, C_GW_new and H_GW. Each run began with a rough one in PBEsol. The form and spin that it starts from were the lowest at this charge in HSE06, in a search of many sites, shapes and spins in our DFT code, on an earlier build, in which this charge is stable for some Fermi levels. That leaves out states whose carrier spreads into the host's bands. Such a search misses a lower form in about 4% of cases. r²SCAN relaxed that start, and moved the light atom (H#1) by ±0.02 Å along three axes. The other force constants began as the perfect supercell's in r²SCAN, with guessed springs for new bonds. Those that a local mode needs were then calculated, by further moves along it, until at least 95% of it lay along calculated moves. That analysis is by our own code. To compare methods, the screened hybrid HSE06 and the GGAs PBEsol and RPBE were each set to relax the defect in that cell, and to move it there along the highest of those modes, up to three (only the highest of a degenerate set), allowing for a small change in their shape. All keep that one lattice. Each method's own would change its values. There is no dispersion term, spin–orbit coupling, temperature or zero-point expansion of the lattice.", "lab_check": "For modes of H, r²SCAN passed a check against 43 measured lines, mostly stretches, in Si, Ge, III–V and II–VI compounds and oxides. Taking the anharmonic fundamental where one is given, it was 3.3% off on average and 12% at worst, and its changes between defects in one host were 15% off, with the right sign in all 61 that were over 3%. Ten of those stretches have only a harmonic value, which was 5% too high on average. With the same anharmonic shifts, HSE06 was about 4% off (mostly too high), PBEsol 6% (mostly too low) and RPBE 3%. Over both H and heavier atoms, 45 isotope shifts were 4.6% off. Most of the measured lines were read in abstracts, reviews and tables, and no mode in a gap of the host's bands was among them.", "known_error": "In 95 defects in oxides, nitrides and other crystals with wide gaps, a cell of about twice this size changed local modes by 0.5% on average and 2.6% at most, but for one that relaxed otherwise. A 2×2×2 k-mesh changed those of about 120 defects by 0.2% on average and 3% at most. Harder PAW files at 950 eV changed 115 defects' modes by 0.5% on average and 7% at most. Moving every atom changed three defects' by at most 0.2%. A mode near a band's edge can count as local in one cell and not in another, and one can be missed if it's weakly localised, above all in a gap, or if it lies mostly on a displaced neighbour. Under 1,000 cm⁻¹ HSE06's values, which come from its forces, are now and then rough. ", "definitions": "A local mode here lies outside the perfect crystal's phonon bands (over 1% above their top, or in a gap and 2.5% clear of them), and has at least 30% of its kinetic energy on the light atoms and their neighbours. The defect's other atoms may have modes of their own, which are given apart, and only where they were calculated and lie over 2% above the bands. The point group is that of the atoms within about 3 Å of the defect, to 0.05 Å. Modes that it makes degenerate are given as one, at their mean, since the cell's shape and its k-points can split them, and can lower the point group too. Wavenumbers are harmonic unless they're called anharmonic, and are for each element's commonest isotope. Whether a mode shows in infrared absorption or Raman scattering isn't calculated. A light atom's force constants and own wavenumbers are with every other atom held, along its three principal axes, and aren't lines of a spectrum. Its quartiles are those of the wavenumbers among which its kinetic energy along that axis is shared once all atoms move. Inside the host's bands these are rough, since they rest mostly on the perfect crystal's force constants, and are no sharp lines. A small v is a vacancy.", "structure_in_r²SCAN": {"shape": "One As lies on a 4-fold site of C, with 1 H at 1.44 Å and 4 C at 1.79 to 1.83 Å. One H lies between the sites, with 1 As at 1.44 Å and 6 C at 1.62 to 1.81 Å. Those two atoms are 1.44 Å apart.", "point_group": "C3v", "atoms_Å": {"H#1": "0.000 0.000 0.000", "As#2": "-0.830 0.827 -0.830", "C#3": "-0.936 -0.934 0.930", "C#4": "0.934 0.936 0.934", "C#5": "0.928 -0.937 -0.940"}, "largest_force_left_eV/Å": 0.004}, "electrons_in_r²SCAN": {"net_spin_μB": 0, "least_gap_within_one_spin_at_the_k_point_eV": 3.07, "energies_of_other_net_spins_above_it_unrelaxed_eV": {"2 μB": 3.15}}, "top_of_the_host's_phonon_bands_in_r²SCAN": "1349 cm⁻¹, from the force constants of a perfect cell of 216 sites.", "local_modes": [{"r²SCAN_wavenumber_cm⁻¹": 2814, "degeneracy": 1, "lies": "109% above the host's phonon bands", "motion": "It mainly stretches As#2–H#1.", "shares_of_its_kinetic_energy": {"H#1": 0.99}, "moves_for_a_longest_of_1": {"H#1": "0.58 -0.57 0.58"}, "changes_of_bonds_with_those_moves": {"H#1–As#2": 1.01, "H#1–C#3": -0.32, "H#1–C#4": -0.34, "H#1–C#5": -0.33}, "direction_of_H#1's_move": "1° from a ⟨111⟩ direction", "isotopes_in_r²SCAN": [{"change": "D in place of H at H#1", "wavenumber_cm⁻¹": 2004, "shift_cm⁻¹": -810.1, "ratio_of_H's_to_D's": 1.404}], "by_method_cm⁻¹": {"r²SCAN": 2814, "HSE06": 2839, "PBEsol": 2683, "RPBE": 2726}, "methods'_range_as_%_of_their_mean": 5.7}, {"r²SCAN_wavenumber_cm⁻¹": 1877, "degeneracy": 2, "split_in_this_cell_into_cm⁻¹": [1883, 1872], "lies": "39% above the host's phonon bands", "shares_of_its_kinetic_energy": {"H#1": 0.94}, "isotopes_in_r²SCAN": [{"change": "D in place of H at H#1", "no_value": "It then mixes with other modes, or no longer counts as local."}], "by_method_cm⁻¹": {"r²SCAN": 1883, "HSE06": 1914, "PBEsol": 1836, "RPBE": 1852}, "methods'_range_as_%_of_their_mean": 4.2}], "light_atoms_in_r²SCAN": [{"atom": "H#1", "neighbours_Å": {"As#2": 1.436, "C#3": 1.617, "C#4": 1.619, "C#5": 1.62}, "principal_axes": [{"axis": "-0.58 0.57 -0.58", "force_constant_eV/Å²": 29.0, "own_wavenumber_cm⁻¹": 2798, "quartiles_cm⁻¹": [2810, 2810, 2810]}, {"axis": "0.60 0.78 0.16", "force_constant_eV/Å²": 12.6, "own_wavenumber_cm⁻¹": 1841, "quartiles_cm⁻¹": [1880, 1880, 1880]}, {"axis": "-0.54 0.25 0.80", "force_constant_eV/Å²": 12.4, "own_wavenumber_cm⁻¹": 1830, "quartiles_cm⁻¹": [1870, 1870, 1870]}], "harmonic_zero_point_energy_saved_by_D_meV": 117}], "bonds_by_method_Å": {"H#1–As#2": {"r²SCAN": 1.436, "HSE06": 1.434, "PBEsol": 1.457, "RPBE": 1.451}}, "host_crystal": {"primitive_cell_Å": ["0.0000 1.7799 -1.7799", "-1.7799 -1.7799 0.0000", "0.0000 1.7799 1.7799"], "supercell_matrices": {"96 sites": [[2, 4, 4], [0, 4, 1], [-2, 0, 3]]}}, "run_times": ["r²SCAN relaxation, force constants and local modes, in VASP, in the small cell (97 atoms): 1,128 s on 16 vCPUs (AMD EPYC).", "HSE06 relaxation and displacements, in VASP, in the small cell (97 atoms): 1,112 s on 16 vCPUs (AMD EPYC).", "PBEsol relaxation and displacements, in VASP, in the small cell (97 atoms): 210 s on 16 vCPUs (AMD EPYC).", "RPBE relaxation and displacements, in VASP, in the small cell (97 atoms): 260 s on 16 vCPUs (AMD EPYC).", "r²SCAN single point at another spin, in VASP, in the small cell (97 atoms): 76 s on 16 vCPUs (AMD EPYC)."]}